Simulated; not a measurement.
{"formula": "Co2AuS4", "space_group": "Fd-3m", "property": "magnetic ground state among collinear orders", "method": {"name": "r²SCAN", "program": "dft", "known_error": "On metals of V to Ni other than oxides and halides in our tests, it told rightly whether a magnet has a net moment or is an antiferromagnet in 82 of 96, made strong magnets' net moments 14% too large on average, and gave moments to 13 of 22 that have no magnetic order. Its competing phases and elements may have used any of our builds. Put on one zero, their energies agreed within 0.13 meV per atom in nine of ten, but about one magnetic run in fifty ended in another state."}, "notes": ["The values leave out spin–orbit coupling."], "values": {"magnetic_order": "none", "kind_of_order_is_decided_in_this_method": true, "net_moment_μB_per_formula_unit": 0.0}, "structure": {"origin_choice": 2, "cell": {"a": 9.663}, "sites": [["Co", "16c", 0, 0, 0], ["Au", "8b", 0.375, 0.375, 0.375], ["S", "32e", 0.2323, 0.2323, 0.2323]], "relaxed_in": "r²SCAN", "starting_structure": "a guess, made by putting other elements into another crystal's structure, and relaxing or resizing it with learned potentials"}, "ground_state": {"method": "r²SCAN", "program": "dft", "energy_above_hull_meV_per_atom": 66}, "notes_on_the_results": {"notes": ["No lower state came from starting with parallel or opposed spins."]}}